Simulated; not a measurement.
{"formula": "Tl2ZrW3O12", "space_group": "C2", "property": "elastic stiffness", "method": {"name": "r²SCAN, from the stresses under small strains with the atoms relaxed, at 0 K", "program": "dft", "known_error": "In our tests of r²SCAN on semiconductors and insulators without moments, the bulk modulus was typically 6% from the measured one (167 crystals), and the shear modulus 4%, mostly too high (57)."}, "notes": ["The values leave out spin–orbit coupling.", "The remaining notes are on the crystal's structure and ground state.", "In a wide-gap oxide of Ti, V, Nb, Ta, Mo or W, the gap in r²SCAN is typically 0 to 15% below the measured edge of absorption, by our tests."], "caution": "Some of these results are doubtful; see the notes after them.", "values": {"bulk_modulus_GPa": null, "shear_modulus_GPa": null, "young_modulus_GPa": null, "poisson_ratio": null, "elastically_stable": null, "elastic_constants_GPa": null, "density_g_per_cm3": 7.15}, "structure": {"cell": {"a": 12.701, "b": 7.533, "c": 7.375, "beta": 125.04}, "sites": [["Tl", "4c", 0.1443, 0, 0.3878], ["Zr", "2a", 0, 0.6204, 0], ["W", "2b", 0, 0.5829, 0.5], ["W", "4c", 0.249, 0.8331, 0.9837], ["O", "4c", 0.065, 0.633, 0.3322], ["O", "4c", 0.1227, 0.4297, 0.6909], ["O", "4c", 0.1258, 0.795, 0.6928], ["O", "4c", 0.1334, 0.4319, 0.0602], ["O", "4c", 0.1347, 0.8195, 0.0689], ["O", "4c", 0.1883, 0.1148, 0.9394]], "relaxed_in": "r²SCAN", "starting_structure": "a guess, made by putting other elements into another crystal's structure, and relaxing or resizing it with learned potentials"}, "ground_state": {"method": "r²SCAN", "program": "dft", "energy_above_hull_meV_per_atom": 3, "magnetic_order": "none"}, "notes_on_the_results": {"notes": ["A strain of about 1% moves atoms by up to 0.28 Å, too far for the stresses to be taken as linear in it, so there are no reliable elastic constants. The crystal is very soft along that motion, or unstable. Atoms of the site Tl move furthest, one of them roughly along [101], under the strain ε₂ = −1%, ε₄ = +1.5% (x along a and y in the plane of a and b).", "A linear fit to the stresses all the same gives, in GPa, C₁₁ = 165, C₁₂ = 66.5, C₁₃ = 40.4, C₂₂ = 108, C₂₃ = 45.0, C₃₃ = 174, C₄₄ = 15.2, C₅₅ = 46.3, C₆₆ = 75.4, C₁₅ = −1.6, C₂₅ = 16.4, C₃₅ = −20.9, C₄₆ = 5.2 (atoms relaxed under strains of about 1%, x along a and y in the plane of a and b). Hill's mean of those gives a bulk modulus of 82.1 GPa and a shear modulus of 39.2 GPa. These numbers may be far off, and don't count as results."]}, "run_times": {"this_property": ["r²SCAN relaxation in a fixed cell for the elastic constants, 8 runs (18 atoms, 4×4×4 k-mesh): from 24 s to 84 s (both of those: 8 steps) on 16 vCPUs (Intel Xeon), summing to 6.2 min."]}}